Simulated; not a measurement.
{"material": "P-3m1 ZrS₂(0001) on Pnma CuSbS₂(001)", "family": "junctions of semiconductors and insulators", "design": {"substrate": "CuSbS2", "film": "ZrS2", "fit": 1}, "method": "One abrupt interface between two stoichiometric slabs in vacuum, at 0 K, with the film strained to the substrate. Indices are on the axes of each space group's standard setting. Each crystal was relaxed beforehand in r²SCAN+rVV10 in VASP. The learned potential PET-MAD ranked its faces and endings, and with D3 chose the arrangement, and but for magnetic metals and some other magnets set the film's thinning and inner displacements and each slab's far face, which DFT holds as they are. r²SCAN+rVV10 in our DFT code (PAW, 480 eV, dipole correction) relaxed up to 6 Å on each side of the interface, and the same atoms of each slab alone, for up to three pairs of endings. The values are those of the pair with the highest work of separation less the cost of its two cuts, which is the potential's less what the bare slabs gain in DFT. Band edges are those of the unstrained bulk crystals in HSE06, plus any spin–orbit shift from r²SCAN in VASP, lined up by the atoms' potentials in each slab's middle, and followed to the interface along any field there.", "check_against_measurements": {"summary": "The valence offsets were compared with published measurements on 103 pairs, whatever face was measured, and the conduction offsets on 40, many of them derived from measured gaps. They were 0.91 and 0.93 eV off (root mean square). Half of the valence offsets were within 0.38 eV, but 19 missed by over 1 eV, and the worst by 3.9 eV. Sorted afterwards, those with a face that is said to be made neutral by a partly filled plane, or with a warning of a field, did no better than predicting no change, and those with a gap of over 6 eV were about 1.2 eV off. The work and the dipole are unchecked. About a fifth of the library was added after this comparison: most of its magnets, ordered alloys and semimetals, every crystal of over 24 atoms, and those with Pr, Nd or a noble gas.", "properties": {"valence offset": {"bar": "missed, with a mean error in a change of 0.92 eV, against a bar of 0.35 and 1.76 for predicting no change", "least_change_taken_as_resolved": "0.95 eV"}, "conduction offset": {"bar": "missed, with a mean error in a change of 0.70 eV, against a bar of 0.35 and 1.42 for predicting no change", "least_change_taken_as_resolved": "0.95 eV"}}}, "warnings": ["Nothing tests how far the two crystals would react in time, or whether this interface could be grown. Other faces, endings or oxygen contents can give very different values."], "caution": "Some of these results are doubtful; see the notes after them.", "substrate": {"formula": "CuSbS2", "space_group": "Pnma", "lattice_lengths_A": [6.042, 3.769, 14.415], "face": "(001)", "cells_in_the_ending": 1, "outer_planes_before_relaxing": "Sb, S at 0.5 Å, CuS at 1.6 Å", "on_the_relaxed_bare_face": "each element's outermost atom lies at a depth of 0.0 Å for Sb, 0.4 Å for S and 1.5 Å for Cu", "hse06_gap_eV": 1.64, "r2scan_rvv10_gap_without_spin_orbit_coupling_eV": 1.0, "spin_orbit_coupling_included": true, "bare_ionisation_energy_eV": 5.1, "bare_electron_affinity_eV": 3.46}, "film": {"formula": "ZrS2", "space_group": "P-3m1", "lattice_lengths_A": [3.678, 3.678, 5.856], "face": "(0001)", "cells_in_the_ending": 1, "outer_planes_before_relaxing": "S, Zr at 1.4 Å, S at 2.9 Å", "on_the_relaxed_bare_face": "each element's outermost atom lies at a depth of 0.0 Å for S and 1.5 Å for Zr", "note": "The lattice lengths are the unstrained crystal's, and the bare levels the strained film's.", "hse06_gap_eV": 1.67, "r2scan_rvv10_gap_without_spin_orbit_coupling_eV": 1.17, "spin_orbit_coupling_included": true, "bare_ionisation_energy_eV": 6.81, "bare_electron_affinity_eV": 5.13}, "fit": "10 cells of ZrS₂(0001) on 5 of CuSbS₂(001), with [14-50] along [120], in 113.9 Å² and 280 atoms; the film is strained by +0.7% and −3.5% in the plane and +1.4% along its normal", "values": {"valence_offset_eV": -0.54, "conduction_offset_eV": -0.51, "work_of_separation_J_per_m2": 0.3, "shortest_distance_across_A": 3.19, "interface_dipole_eV": 1.16, "alignment": "staggered (type II), with the lower conduction edge in ZrS₂ and the higher valence edge in CuSbS₂"}, "standard_errors": {}, "definitions": {"valence_offset_eV": "The film's valence edge less the substrate's.", "conduction_offset_eV": "The film's conduction edge less the substrate's.", "work_of_separation_J_per_m2": "The energy to part the interface into two relaxed slabs, with the film still strained.", "shortest_distance_across_A": "The shortest distance between an atom of the substrate and one of the film.", "interface_dipole_eV": "How far joining raises the film's levels against the substrate's, from where a common vacuum level puts them."}, "search": ["the learned potential PET-MAD, with D3's dispersion, relaxed 32 placings of 2 pairs of endings, and has a work of separation of 0.42 J/m² for this one", "CuSbS₂ ends, before relaxing and in one cell of its face, in Sb, S at 0.5 Å, CuS at 1.6 Å", "ZrS₂ ends, before relaxing and in one cell of its face, in S, Zr at 1.4 Å, S at 2.9 Å"], "other_endings": ["in the same DFT with CuSbS₂ ending in CuS, S at 1.2 Å, Sb at 1.7 Å, which ranks 0.03 J/m² behind: valence offset −0.61 eV, conduction offset −0.58 eV, dipole +0.34 eV and work of separation 0.28 J/m², with a bare ionisation energy of 5.86 eV for CuSbS₂ and S–Cu nearest across (its joined cell's furthest atom, of S, moved 0.65 Å)"], "bonding": "shortest distance across 3.19 Å (S–Sb, the film's atom first); contacts within 1.17 times their covalent radii and 0.7 Å of both atoms' shortest: none", "structure": {"cell_A": [[-7.538, 6.042, 0.0], [-3.769, -12.085, 0.0], [0.0, 0.0, 64.0]], "symbols": "Sb S Cu S S Cu S Sb Sb S Cu S S Cu S Sb Sb S Cu S S Cu S Sb Sb S Cu S S Cu S Sb Sb S Cu S S Cu S Sb Sb S Cu S S Cu S Sb Sb S Cu S S Cu S Sb Sb S Cu S S Cu S Sb Sb S Cu S S Cu S Sb Sb S Cu S S Cu S Sb Sb S Cu S S Cu S Sb Sb S Cu S S Cu S Sb Sb S Cu S S Cu S Sb Sb S Cu S S Cu S Sb Sb S Cu S S Cu S Sb Sb S Cu S S Cu S Sb Sb S Cu S S Cu S Sb Sb S Cu S S Cu S Sb Sb S Cu S S Cu S Sb Sb S Cu S S Cu S Sb S Zr S S Zr S S Zr S S Zr S S Zr S S Zr S S Zr S S Zr S S Zr S S Zr S S Zr S S Zr S S Zr S S Zr S S Zr S S Zr S S Zr S S Zr S S Zr S S Zr S S Zr S S Zr S S Zr S S Zr S S Zr S S Zr S S Zr S S Zr S S Zr S S Zr S S Zr S S Zr S S Zr S S Zr S S Zr S S Zr S S Zr S S Zr S S Zr S S Zr S", "substrate_atoms": 160, "positions_from_the_learned_potential_A": [[-6.59, -1.55, 6.83], [-6.59, -5.26, 7.21], [-4.7, -4.55, 8.27], [-4.71, -2.29, 8.4], [-4.72, -5.28, 10.44], [-4.71, -1.51, 10.54], [-6.6, -2.27, 11.6], [-6.6, -4.67, 12.08], [-4.71, -1.37, 13.92], [-4.71, -3.77, 14.4], [-6.6, -4.53, 15.48], [-6.6, -0.76, 15.57], [-6.6, -3.78, 17.64], [-6.6, -1.51, 17.72], [-4.71, -0.75, 18.81], [-4.71, -4.39, 19.29], [-6.6, -1.65, 21.12], [-6.6, -5.29, 21.61], [-4.71, -4.54, 22.69], [-4.71, -2.26, 22.78], [-4.71, -5.28, 24.84], [-4.71, -1.52, 24.93], [-6.6, -2.27, 26.01], [-6.6, -4.67, 26.5], [-4.71, -1.37, 28.33], [-4.71, -3.77, 28.81], [-6.6, -4.54, 29.87], [-6.6, -0.76, 29.96], [-6.65, -3.74, 31.98], [-6.62, -1.48, 32.14], [-4.7, -0.78, 33.1], [-4.73, -4.4, 33.56], [-6.59, 4.49, 6.83], [-6.59, 0.78, 7.21], [-4.7, 1.5, 8.27], [-4.71, 3.76, 8.4], [-4.72, 0.77, 10.44], [-8.48, -7.56, 10.54], [-6.6, 3.77, 11.6], [-6.6, 1.37, 12.08], [-8.48, -7.41, 13.92], [-4.71, 2.27, 14.4], [-6.6, 1.52, 15.48], [-6.6, 5.28, 15.57], [-6.6, 2.26, 17.64], [-6.6, 4.54, 17.72], [-8.48, -6.79, 18.81], [-4.71, 1.65, 19.29], [-6.6, 4.39, 21.12], [-6.6, 0.75, 21.61], [-4.71, 1.51, 22.69], [-8.48, -8.31, 22.78], [-4.71, 0.76, 24.84], [-8.48, -7.56, 24.93], [-6.6, 3.77, 26.01], [-6.6, 1.37, 26.5], [-8.48, -7.41, 28.33], [-4.71, 2.27, 28.81], [-6.59, 1.52, 29.91], [-6.6, 5.27, 29.97], [-6.6, 2.29, 32.04], [-6.63, 4.55, 32.17], [-8.49, -6.84, 33.13], [-4.7, 1.54, 33.61], [-2.82, -1.55, 6.83], [-2.82, -5.26, 7.21], [-8.47, 1.5, 8.27], [-0.94, -2.29, 8.4], [-8.48, 0.77, 10.44], [-0.94, -1.51, 10.54], [-2.83, -2.27, 11.6], [-2.83, -4.67, 12.08], [-0.94, -1.37, 13.92], [-8.48, 2.27, 14.4], [-2.83, -4.53, 15.48], [-2.83, -0.76, 15.57], [-2.83, -3.78, 17.64], [-2.83, -1.51, 17.72], [-0.94, -0.75, 18.81], [-8.48, 1.65, 19.29], [-2.83, -1.65, 21.12], [-2.83, -5.29, 21.61], [-8.48, 1.51, 22.69], [-0.94, -2.26, 22.78], [-8.48, 0.76, 24.84], [-0.94, -1.52, 24.93], [-2.83, -2.27, 26.01], [-2.83, -4.67, 26.5], [-0.94, -1.37, 28.33], [-8.48, 2.27, 28.81], [-2.82, -4.54, 29.89], [-2.82, -0.76, 29.97], [-2.79, -3.74, 32.01], [-2.78, -1.48, 32.15], [-0.94, -0.76, 33.23], [-8.48, 1.56, 33.64], [-6.59, -7.59, 6.83], [-2.82, 0.78, 7.21], [-4.7, -10.59, 8.27], [-4.71, -8.33, 8.4], [-4.72, -11.32, 10.44], [-4.71, -7.56, 10.54], [-6.6, -8.31, 11.6], [-2.83, 1.37, 12.08], [-4.71, -7.41, 13.92], [-4.71, -9.82, 14.4], [-2.83, 1.52, 15.48], [-6.6, -6.8, 15.57], [-2.83, 2.26, 17.64], [-6.6, -7.55, 17.72], [-4.71, -6.79, 18.81], [-4.71, -10.43, 19.29], [-6.6, -7.69, 21.12], [-2.83, 0.75, 21.61], [-4.71, -10.58, 22.69], [-4.71, -8.31, 22.78], [-4.71, -11.33, 24.84], [-4.71, -7.56, 24.93], [-6.6, -8.31, 26.01], [-2.83, 1.37, 26.5], [-4.71, -7.41, 28.33], [-4.71, -9.82, 28.81], [-2.82, 1.53, 29.91], [-6.59, -6.82, 29.98], [-6.57, -9.79, 32.05], [-6.56, -7.51, 32.18], [-4.71, -6.76, 33.23], [-4.69, -10.5, 33.64], [-2.82, -7.59, 6.83], [-10.36, -5.26, 7.21], [-8.47, -4.55, 8.27], [-8.48, -2.29, 8.4], [-8.48, -5.28, 10.44], [-8.48, -1.51, 10.54], [-2.83, -8.31, 11.6], [-10.36, -4.67, 12.08], [-8.48, -1.37, 13.92], [-8.48, -3.77, 14.4], [-10.36, -4.53, 15.48], [-2.83, -6.8, 15.57], [-10.36, -3.78, 17.64], [-2.83, -7.55, 17.72], [-8.48, -0.75, 18.81], [-8.48, -4.39, 19.29], [-2.83, -7.69, 21.12], [-10.36, -5.29, 21.61], [-8.48, -4.54, 22.69], [-8.48, -2.26, 22.78], [-8.48, -5.28, 24.84], [-8.48, -1.52, 24.93], [-2.83, -8.31, 26.01], [-10.36, -4.67, 26.5], [-8.48, -1.37, 28.33], [-8.48, -3.77, 28.81], [-10.36, -4.53, 29.89], [-2.83, -6.81, 29.98], [-10.39, -3.73, 32.0], [-2.85, -7.51, 32.18], [-8.49, -0.78, 33.19], [-8.52, -4.51, 33.56], [-4.54, 1.14, 57.17], [-3.19, -0.47, 55.71], [-2.58, 1.54, 54.25], [-4.62, 1.14, 51.33], [-3.26, -0.48, 49.87], [-2.65, 1.54, 48.4], [-4.62, 1.14, 45.39], [-3.26, -0.48, 43.93], [-2.65, 1.54, 42.46], [-4.67, 1.15, 39.51], [-3.34, -0.49, 38.06], [-2.73, 1.53, 36.56], [-7.94, 2.34, 57.17], [-6.58, 0.74, 55.71], [-5.97, 2.74, 54.25], [-8.01, 2.34, 51.33], [-6.66, 0.73, 49.87], [-6.04, 2.75, 48.4], [-8.01, 2.34, 45.39], [-6.66, 0.73, 43.93], [-6.04, 2.75, 42.46], [-8.06, 2.38, 39.54], [-6.72, 0.72, 38.11], [-6.14, 2.72, 36.56], [-9.07, -7.32, 57.17], [-3.94, 3.15, 55.71], [-7.1, -6.92, 54.25], [-9.15, -7.32, 51.33], [-4.02, 3.15, 49.87], [-7.17, -6.92, 48.4], [-9.15, -7.32, 45.39], [-4.02, 3.15, 43.93], [-7.17, -6.92, 42.46], [-9.23, -7.34, 39.5], [-4.1, 3.16, 38.04], [-7.24, -6.9, 36.59], [-6.43, -4.91, 57.17], [-5.07, -6.51, 55.71], [-4.46, -4.51, 54.25], [-6.51, -4.91, 51.33], [-5.15, -6.52, 49.87], [-4.54, -4.5, 48.4], [-6.51, -4.91, 45.39], [-5.15, -6.52, 43.93], [-4.54, -4.5, 42.46], [-6.59, -4.92, 39.56], [-5.22, -6.54, 38.12], [-4.61, -4.51, 36.68], [-3.79, -2.49, 57.17], [-2.43, -4.1, 55.71], [-1.82, -2.09, 54.25], [-3.87, -2.49, 51.33], [-2.51, -4.1, 49.87], [-1.9, -2.09, 48.4], [-3.87, -2.49, 45.39], [-2.51, -4.1, 43.93], [-1.9, -2.09, 42.46], [-3.93, -2.46, 39.56], [-2.57, -4.1, 38.16], [-2.0, -2.13, 36.59], [-1.15, -0.07, 57.17], [-7.33, 4.36, 55.71], [-10.49, -5.71, 54.25], [-1.23, -0.07, 51.33], [-7.41, 4.36, 49.87], [-10.57, -5.71, 48.4], [-1.23, -0.07, 45.39], [-7.41, 4.36, 43.93], [-10.57, -5.71, 42.46], [-1.3, -0.08, 39.49], [-7.49, 4.36, 38.02], [-10.63, -5.69, 36.56], [-9.82, -3.7, 57.17], [-8.46, -5.3, 55.71], [-7.85, -3.3, 54.25], [-9.9, -3.7, 51.33], [-8.54, -5.31, 49.87], [-7.93, -3.3, 48.4], [-9.9, -3.7, 45.39], [-8.54, -5.31, 43.93], [-7.93, -3.3, 42.46], [-9.98, -3.72, 39.54], [-8.6, -5.32, 38.1], [-7.99, -3.28, 36.65], [-7.18, -1.28, 57.17], [-5.82, -2.89, 55.71], [-5.22, -0.88, 54.25], [-7.26, -1.28, 51.33], [-5.9, -2.89, 49.87], [-5.29, -0.88, 48.4], [-7.26, -1.28, 45.39], [-5.9, -2.89, 43.93], [-5.29, -0.88, 42.46], [-7.34, -1.26, 39.57], [-5.98, -2.88, 38.15], [-5.39, -0.9, 36.62], [-5.67, -8.53, 57.17], [-4.32, -10.14, 55.71], [-3.71, -8.13, 54.25], [-5.75, -8.53, 51.33], [-4.39, -10.14, 49.87], [-3.78, -8.13, 48.4], [-5.75, -8.53, 45.39], [-4.39, -10.14, 43.93], [-3.78, -8.13, 42.46], [-5.85, -8.56, 39.52], [-4.46, -10.14, 38.08], [-3.85, -8.13, 36.62], [-3.04, -6.11, 57.17], [-9.22, -1.68, 55.71], [-8.61, 0.33, 54.25], [-3.12, -6.12, 51.33], [-9.29, -1.69, 49.87], [-8.68, 0.33, 48.4], [-3.12, -6.12, 45.39], [-9.29, -1.69, 43.93], [-8.68, 0.33, 42.46], [-3.19, -6.13, 39.57], [-9.37, -1.69, 38.12], [-8.78, 0.33, 36.66]], "relaxed_positions_A": [[-6.59, -1.55, 6.83], [-6.59, -5.26, 7.21], [-4.7, -4.55, 8.27], [-4.71, -2.29, 8.4], [-4.72, -5.28, 10.44], [-4.71, -1.51, 10.54], [-6.6, -2.27, 11.6], [-6.6, -4.67, 12.08], [-4.71, -1.37, 13.92], [-4.71, -3.77, 14.4], [-6.6, -4.53, 15.48], [-6.6, -0.76, 15.57], [-6.6, -3.78, 17.64], [-6.6, -1.51, 17.72], [-4.71, -0.75, 18.81], [-4.71, -4.39, 19.29], [-6.6, -1.65, 21.12], [-6.6, -5.29, 21.61], [-4.71, -4.54, 22.69], [-4.71, -2.26, 22.78], [-4.71, -5.28, 24.84], [-4.71, -1.52, 24.93], [-6.6, -2.27, 26.01], [-6.6, -4.67, 26.5], [-4.71, -1.37, 28.33], [-4.71, -3.77, 28.81], [-6.6, -4.54, 29.89], [-6.6, -0.75, 29.97], [-6.65, -3.72, 31.98], [-6.62, -1.45, 32.13], [-4.7, -0.78, 33.1], [-4.72, -4.4, 33.53], [-6.59, 4.49, 6.83], [-6.59, 0.78, 7.21], [-4.7, 1.5, 8.27], [-4.71, 3.76, 8.4], [-4.72, 0.77, 10.44], [-8.48, -7.56, 10.54], [-6.6, 3.77, 11.6], [-6.6, 1.37, 12.08], [-8.48, -7.41, 13.92], [-4.71, 2.27, 14.4], [-6.6, 1.52, 15.48], [-6.6, 5.28, 15.57], [-6.6, 2.26, 17.64], [-6.6, 4.54, 17.72], [-8.48, -6.79, 18.81], [-4.71, 1.65, 19.29], [-6.6, 4.39, 21.12], [-6.6, 0.75, 21.61], [-4.71, 1.51, 22.69], [-8.48, -8.31, 22.78], [-4.71, 0.76, 24.84], [-8.48, -7.56, 24.93], [-6.6, 3.77, 26.01], [-6.6, 1.37, 26.5], [-8.48, -7.41, 28.33], [-4.71, 2.27, 28.81], [-6.59, 1.52, 29.92], [-6.6, 5.28, 29.98], [-6.59, 2.31, 32.04], [-6.63, 4.57, 32.15], [-8.49, -6.84, 33.14], [-4.7, 1.54, 33.6], [-2.82, -1.55, 6.83], [-2.82, -5.26, 7.21], [-8.47, 1.5, 8.27], [-0.94, -2.29, 8.4], [-8.48, 0.77, 10.44], [-0.94, -1.51, 10.54], [-2.83, -2.27, 11.6], [-2.83, -4.67, 12.08], [-0.94, -1.37, 13.92], [-8.48, 2.27, 14.4], [-2.83, -4.53, 15.48], [-2.83, -0.76, 15.57], [-2.83, -3.78, 17.64], [-2.83, -1.51, 17.72], [-0.94, -0.75, 18.81], [-8.48, 1.65, 19.29], [-2.83, -1.65, 21.12], [-2.83, -5.29, 21.61], [-8.48, 1.51, 22.69], [-0.94, -2.26, 22.78], [-8.48, 0.76, 24.84], [-0.94, -1.52, 24.93], [-2.83, -2.27, 26.01], [-2.83, -4.67, 26.5], [-0.94, -1.37, 28.33], [-8.48, 2.27, 28.81], [-2.82, -4.54, 29.9], [-2.82, -0.75, 29.97], [-2.78, -3.72, 32.0], [-2.78, -1.46, 32.13], [-0.94, -0.76, 33.23], [-8.47, 1.58, 33.62], [-6.59, -7.59, 6.83], [-2.82, 0.78, 7.21], [-4.7, -10.59, 8.27], [-4.71, -8.33, 8.4], [-4.72, -11.32, 10.44], [-4.71, -7.56, 10.54], [-6.6, -8.31, 11.6], [-2.83, 1.37, 12.08], [-4.71, -7.41, 13.92], [-4.71, -9.82, 14.4], [-2.83, 1.52, 15.48], [-6.6, -6.8, 15.57], [-2.83, 2.26, 17.64], [-6.6, -7.55, 17.72], [-4.71, -6.79, 18.81], [-4.71, -10.43, 19.29], [-6.6, -7.69, 21.12], [-2.83, 0.75, 21.61], [-4.71, -10.58, 22.69], [-4.71, -8.31, 22.78], [-4.71, -11.33, 24.84], [-4.71, -7.56, 24.93], [-6.6, -8.31, 26.01], [-2.83, 1.37, 26.5], [-4.71, -7.41, 28.33], [-4.71, -9.82, 28.81], [-2.82, 1.53, 29.93], [-6.59, -6.81, 29.98], [-6.57, -9.77, 32.05], [-6.56, -7.5, 32.16], [-4.71, -6.76, 33.21], [-4.69, -10.5, 33.63], [-2.82, -7.59, 6.83], [-10.36, -5.26, 7.21], [-8.47, -4.55, 8.27], [-8.48, -2.29, 8.4], [-8.48, -5.28, 10.44], [-8.48, -1.51, 10.54], [-2.83, -8.31, 11.6], [-10.36, -4.67, 12.08], [-8.48, -1.37, 13.92], [-8.48, -3.77, 14.4], [-10.36, -4.53, 15.48], [-2.83, -6.8, 15.57], [-10.36, -3.78, 17.64], [-2.83, -7.55, 17.72], [-8.48, -0.75, 18.81], [-8.48, -4.39, 19.29], [-2.83, -7.69, 21.12], [-10.36, -5.29, 21.61], [-8.48, -4.54, 22.69], [-8.48, -2.26, 22.78], [-8.48, -5.28, 24.84], [-8.48, -1.52, 24.93], [-2.83, -8.31, 26.01], [-10.36, -4.67, 26.5], [-8.48, -1.37, 28.33], [-8.48, -3.77, 28.81], [-10.37, -4.53, 29.91], [-2.83, -6.81, 29.98], [-10.37, -3.71, 32.01], [-2.83, -7.48, 32.17], [-8.48, -0.77, 33.21], [-8.51, -4.51, 33.56], [-4.53, 1.13, 57.24], [-3.18, -0.47, 55.78], [-2.57, 1.53, 54.32], [-4.61, 1.13, 51.4], [-3.25, -0.48, 49.94], [-2.64, 1.53, 48.47], [-4.61, 1.13, 45.46], [-3.25, -0.48, 44.0], [-2.64, 1.53, 42.53], [-4.67, 1.15, 39.54], [-3.35, -0.49, 38.07], [-2.74, 1.53, 36.58], [-7.92, 2.34, 57.24], [-6.57, 0.73, 55.78], [-5.96, 2.74, 54.32], [-8.0, 2.34, 51.4], [-6.64, 0.73, 49.94], [-6.03, 2.74, 48.47], [-8.0, 2.34, 45.46], [-6.64, 0.73, 44.0], [-6.03, 2.74, 42.53], [-8.06, 2.38, 39.57], [-6.73, 0.73, 38.13], [-6.14, 2.73, 36.59], [-9.06, -7.33, 57.24], [-3.93, 3.15, 55.78], [-7.09, -6.93, 54.32], [-9.13, -7.33, 51.4], [-4.01, 3.15, 49.94], [-7.16, -6.93, 48.47], [-9.13, -7.33, 45.46], [-4.01, 3.15, 44.0], [-7.16, -6.93, 42.53], [-9.23, -7.34, 39.53], [-4.1, 3.16, 38.06], [-7.24, -6.9, 36.62], [-6.42, -4.91, 57.24], [-5.06, -6.52, 55.78], [-4.45, -4.51, 54.32], [-6.5, -4.91, 51.4], [-5.14, -6.52, 49.94], [-4.52, -4.51, 48.47], [-6.5, -4.91, 45.46], [-5.14, -6.52, 44.0], [-4.52, -4.51, 42.53], [-6.59, -4.93, 39.6], [-5.22, -6.54, 38.14], [-4.62, -4.5, 36.72], [-3.78, -2.49, 57.24], [-2.42, -4.1, 55.78], [-1.81, -2.09, 54.32], [-3.86, -2.49, 51.4], [-2.5, -4.11, 49.94], [-1.89, -2.09, 48.47], [-3.86, -2.49, 45.46], [-2.5, -4.11, 44.0], [-1.89, -2.09, 42.53], [-3.92, -2.46, 39.61], [-2.58, -4.1, 38.19], [-2.01, -2.12, 36.61], [-1.14, -0.08, 57.24], [-7.32, 4.36, 55.78], [-10.48, -5.72, 54.32], [-1.22, -0.08, 51.4], [-7.4, 4.35, 49.94], [-10.55, -5.72, 48.47], [-1.22, -0.08, 45.46], [-7.4, 4.35, 44.0], [-10.55, -5.72, 42.53], [-1.29, -0.08, 39.52], [-7.5, 4.36, 38.04], [-10.63, -5.69, 36.58], [-9.81, -3.7, 57.24], [-8.45, -5.31, 55.78], [-7.84, -3.3, 54.32], [-9.89, -3.7, 51.4], [-8.53, -5.31, 49.94], [-7.92, -3.3, 48.47], [-9.89, -3.7, 45.46], [-8.53, -5.31, 44.0], [-7.92, -3.3, 42.53], [-9.99, -3.72, 39.58], [-8.6, -5.32, 38.12], [-7.98, -3.27, 36.69], [-7.17, -1.28, 57.24], [-5.81, -2.89, 55.78], [-5.2, -0.88, 54.32], [-7.25, -1.28, 51.4], [-5.89, -2.9, 49.94], [-5.28, -0.88, 48.47], [-7.25, -1.28, 45.46], [-5.89, -2.9, 44.0], [-5.28, -0.88, 42.53], [-7.34, -1.26, 39.62], [-5.98, -2.88, 38.19], [-5.4, -0.9, 36.65], [-5.66, -8.54, 57.24], [-4.31, -10.14, 55.78], [-3.7, -8.14, 54.32], [-5.74, -8.54, 51.4], [-4.38, -10.15, 49.94], [-3.77, -8.13, 48.47], [-5.74, -8.54, 45.46], [-4.38, -10.15, 44.0], [-3.77, -8.13, 42.53], [-5.84, -8.57, 39.55], [-4.46, -10.14, 38.09], [-3.85, -8.12, 36.64], [-3.03, -6.12, 57.24], [-9.21, -1.68, 55.78], [-8.6, 0.32, 54.32], [-3.1, -6.12, 51.4], [-9.28, -1.69, 49.94], [-8.67, 0.33, 48.47], [-3.1, -6.12, 45.46], [-9.28, -1.69, 44.0], [-8.67, 0.33, 42.53], [-3.19, -6.13, 39.61], [-9.38, -1.69, 38.15], [-8.78, 0.33, 36.69]], "largest_force_eV_per_A": 0.018}, "notes_on_the_results": {"warnings": ["The joined cell has next to no gap in r²SCAN, so the offsets depend on how the states there are filled."]}, "run_times": ["structure search with the learned potential PET-MAD and D3 (280 atoms): 466 s on 16 vCPUs (AMD EPYC).", "r²SCAN+rVV10 potentials and edges of a bulk crystal in our DFT code, 2 runs (3 to 16 atoms): 7 to 11 s each on 16 vCPUs (AMD EPYC, Intel Xeon).", "HSE06 band edges of a bulk crystal in our DFT code, 2 runs (3 to 16 atoms): 8 to 11 s each on 16 vCPUs (AMD EPYC).", "r²SCAN+rVV10 relaxation of a slab in our DFT code, 5 runs (120 to 280 atoms): 48 to 1,227 s each on 16 vCPUs (AMD EPYC, Intel Xeon).", "r²SCAN+rVV10 single point of a slab in our DFT code, 2 runs (280 atoms): 393 to 672 s each on 60 vCPUs (Intel Xeon).", "r²SCAN+rVV10 single point of a slab in our DFT code, 3 runs (120 to 160 atoms): 139 to 198 s each on 16 vCPUs (AMD EPYC, Intel Xeon)."]}